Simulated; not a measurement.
{"reaction": "RuCl4 + HBr → RuBrCl3 + HCl", "what": "Protolysis in the gas: the Br of HBr takes the place of Cl on Ru, and that leaves with its H.", "about": "One reaction of two uncharged molecules in the gas. The first is a precursor for atomic layer or chemical vapour deposition, a fragment of one or the product of its earlier exchanges, and the other a co-reactant, etchant, by-product or radical that it may meet. Such reactions run where doses overlap, and are only analogues of those on a surface. The reaction was listed by rule, so the same pair may react faster in another way, and its molecules may never have been made. Each is taken as a monomer, though some, such as BH3 and many of Al's, dimerise. Formulas show which atoms are joined, and no multiple bonds.", "method": {"program": "PySCF 2.15.1, in Gaussian basis sets with density fitting. Elements beyond Kr have scalar-relativistic core potentials, and lighter ones no relativity.", "search": "The learned potential OrbMol-v2 searched each molecule's shapes, conformers and spins. It sought the path from random guesses with the bonds half made, and by drawing the free molecules together, and followed each saddle down on both sides. Isomers of one complex are taken to interconvert freely.", "structures": "The lowest few forms of each molecule and the lowest path's saddles were relaxed in ωB97X-D3(BJ), in def2-TZVP with def2-SVP on C and H. So were that path's intermediates, and the reactants' complex and the deepest one where the potential binds them by over 34 kJ/mol, in one whole spin. That functional also gave the harmonic vibrations (by finite differences), the dipoles, the Mayer bond orders and the Hirshfeld charges, whose free atoms are spherical, spin-restricted Hartree–Fock ones.", "energies": "Single points on those structures in def2-TZVPD, with no counterpoise correction. ωB97M-V is the main method, and each molecule has the spin that is lowest in it. Open shells are unrestricted, and so is a singlet saddle, pair's complex or molecule with a partly filled d shell, where ωB97X-D3(BJ) finds that lower. Those states were tested for stability only in that functional, from which the others start. The d⁰ molecules of Cr, Ru and Os were tested too, unless a doubt says otherwise, but are taken as open shells only where all four functionals prefer that by 8 kJ/mol or more, since exact exchange favours it. Other singlet molecules are restricted and untested. r²SCAN has no exact exchange, and usually puts barriers too low. Spin–orbit coupling is left out, but for the levels of free O, OH and halogen atoms, which are from separate first-order PBE0 runs in our DFT code.", "CCSD(T)": "On restricted Hartree–Fock orbitals with a frozen core, in def2-TZVPP, plus MP2's change on going to def2-QZVPP. It isn't extrapolated to a complete basis. Transition metals' outer s and p shells, and the d shells of Ga to Br and In to I, are correlated in these valence bases with no counterpoise correction, which overbinds their saddles and complexes (by up to 26 kJ/mol, or 39%, in a few tests in MP2).", "thermal_terms": "Ideal gases at 1 bar, of rigid rotors with unscaled harmonic vibrations, each in one conformer. The entropy of modes under about 100 cm⁻¹ is damped by Grimme's formula. All the methods share these terms."}, "known_errors": ["Against measurements on small molecules, ωB97M-V missed three of our five marks. Its reaction enthalpies are off by 7 kJ/mol on average (8%) in 27 cases with no transition metal, which passed, and by 20 (24%) in 14 with one, which missed. Its 16 rates of abstraction are off threefold on average, which passed. Its 12 other rates are off twentyfold, and their changes between like cases by 106%, which missed. The worst are its only two of transition metals: Ti(NMe2)4 with NH3 is ten million times too slow, for no known reason, and Fe(CO)4 with H2, which changes spin, 20,000 times too fast. Its 20 activation energies are off by 7 kJ/mol (42%), which missed. In that order CCSD(T), which lacks that Ti case, is off by 6%, 16%, elevenfold, eightfold and 21%. Four more cases have no calculated rate. Nearly all the rates are of silanes and germanes, and none is of Mo, W, Ru, Rh or Ir, nor of an exchange between centres, a silylation, an addition to an oxo or a transfer of O.", "In 47 random cases with a rate, most of them small, a separate search from other random starts gave one over ten times higher in 1 (2%), by 300,000 times, and over ten times lower in 2.", "DFT refines only the potential's lowest saddle for a stage, unless that fails. "], "molecules": {"RuCl4": {"spin": "singlet", "other_spins_over_it_kJ_mol": {"quintet": {"ωB97M-V": 25.2, "PW6B95-D3(BJ)": 20.9, "PBE0-D3(BJ)": 6.1, "r²SCAN-D4": -11.8}, "triplet": {"ωB97M-V": 33.0, "PW6B95-D3(BJ)": 28.4, "PBE0-D3(BJ)": 22.0, "r²SCAN-D4": 18.0}}, "reacting_bonds": ["Ru–Cl 2.16 Å, order 1.10"], "charges_e": ["Ru +0.51"], "dipole_D": 0.01, "symmetry_number": 12}, "HBr": {"spin": "singlet", "reacting_bonds": ["H–Br 1.42 Å, order 0.99"], "dipole_D": 0.95, "symmetry_number": 1}, "RuBrCl3": {"spin": "singlet", "other_spins_over_it_kJ_mol": {"triplet": {"ωB97M-V": 29.0, "PW6B95-D3(BJ)": 25.2, "PBE0-D3(BJ)": 19.2, "r²SCAN-D4": 16.3}, "quintet": {"ωB97M-V": 26.2, "PW6B95-D3(BJ)": 21.8, "PBE0-D3(BJ)": 7.4, "r²SCAN-D4": -9.8}}, "reacting_bonds": ["Ru–Br 2.30 Å, order 1.14"], "charges_e": ["Ru +0.48"], "dipole_D": 0.18, "symmetry_number": 3}, "HCl": {"spin": "singlet", "reacting_bonds": ["H–Cl 1.28 Å, order 0.99"], "dipole_D": 1.26, "symmetry_number": 1}}, "reaction_enthalpy_at_298_K_kJ_mol": {"ωB97M-V": -17.7, "PW6B95-D3(BJ)": -20.8, "PBE0-D3(BJ)": -20.5, "r²SCAN-D4": -18.4, "CCSD(T)": -23.7, "range": "6.0 kJ/mol, 30% of their mean size", "signs": "agree"}, "of_which_zero_point_kJ_mol": 0.8, "reaction_entropy_at_298_K_J_mol_K": 8.3, "ωB97M-V_reaction_free_energy_at_1_bar_kJ_mol": {"100 °C": -20.6, "200 °C": -21.3, "300 °C": -21.9, "400 °C": -22.5}, "paths": [{"whole_spin": "singlet", "tries": 192, "path": "The lowest found, which DFT didn't confirm whole, so it has no rate. A lower one may exist.", "stages": [{"no_saddle_in_DFT": "The potential has one between the reactants' complex and the products' complex. DFT converged one from it, but its descents didn't reach those minima.", "electronic_energy_of_the_potentials_saddle_over_the_free_reactants_kJ_mol": {"ωB97M-V": 53.0, "PW6B95-D3(BJ)": 40.8, "PBE0-D3(BJ)": 30.3, "r²SCAN-D4": 28.9, "range": "24.1 kJ/mol, 63% of their mean size", "signs": "agree"}}]}], "doubts": ["Some of these results are doubtful; see the notes after them."], "notes_on_the_results": {"doubts": ["RuCl4 is lower as a quintet in r²SCAN-D4 (12 kJ/mol), but every method's values are for the singlet.", "RuBrCl3 is lower as a quintet in r²SCAN-D4 (10 kJ/mol), but every method's values are for the singlet."]}, "run_times": ["search over shapes, conformers and spins, with the learned potential OrbMol-v2, 4 runs (2 to 5 atoms): 10 to 31 s each on 4 vCPUs (AMD EPYC).", "ωB97X-D3(BJ) relaxations and vibrations, and single points in four functionals, in PySCF, 2 runs (5 atoms): 3,400 to 5,582 s each on 16 vCPUs (AMD EPYC).", "ωB97X-D3(BJ) relaxations and vibrations, and single points in four functionals, in PySCF, 2 runs (2 atoms): 8 to 10 s each on 4 vCPUs (AMD EPYC).", "search for a reaction's path, with the learned potential OrbMol-v2, 2 runs (7 atoms): 136 to 271 s each on 16 vCPUs (AMD EPYC).", "ωB97X-D3(BJ) saddle search and vibrations, and single points in four functionals, in PySCF (7 atoms): 8,180 s on 8 vCPUs (AMD EPYC).", "CCSD(T) in a triple-zeta basis, and MP2 in that and a quadruple-zeta one, in PySCF, 2 runs (5 atoms): 392 to 857 s each on 8 vCPUs (AMD EPYC).", "CCSD(T) in a triple-zeta basis, and MP2 in that and a quadruple-zeta one, in PySCF, 2 runs (2 atoms): 4 to 6 s each on 4 vCPUs (AMD EPYC)."]}